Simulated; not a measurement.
{"series": "Pd clusters on a free monolayer of MoS₂, with one top S in 16 missing", "what_changes": "the number of atoms", "about": "These values are gathered from the members' own records, and the series may have further members that aren't given here. A pair of members is compared in the methods that have both. The methods disagree on it if two put it in opposite orders, each by more than any stated margin, and it's otherwise too close to tell if one is within that margin. Signs are counted likewise. A percentage is null where the mean size is within the margin. Agreement between methods doesn't show that they're right.", "quantities": [{"quantity": "binding of the last atom, against a lone adatom, in eV", "methods_and_checks": ["Slab DFT in our DFT code, on the lowest flat and heaped clusters that a search with learned potentials and DFT found. Each semilocal method relaxed those, and any hybrid's or VASP's values are single points. A positive binding is a gain. One that breaks or much stretches a bond of the slab counts as reacted, and is used only where no other was found, or where most clusters react. A cluster is heaped if an atom sits on top of others, or stands over 1.2 Å above one and clearly further from the slab, so an upright one counts. Any other is called flat, and can be tilted, puckered or even three-dimensional. Either may be a saddle. This method missed our own marks against measurements. In r²SCAN+rVV10, dimers' binding on metals had a median error of 47% (0.09 eV; always guessing the measured median gives 34%), too strong in 6 of 14, with the right sign in 10 of 11 changes over 0.1 eV. Lone atoms' binding, nearly all on metals, had a median error of 26% (0.53 eV; always guessing the measured median gives 15%), too strong in 21 of 26, with the right sign in 48 of 62 changes over 0.1 eV. Whether the flat cluster of six is the lower gave the observed wetting in 50 of 59 pairs, and wrongly said 'wets' in 9 and 'does not wet' in 0, while guessing that metals alone are wetted gets 50. No nitride, silica or passivated face was among these. The search can miss a form's lowest cluster, and the slab, its mesh or a sheet's cell can be too small. A search of twice the effort from another seed, on 25 random pairs whose surface mostly stays intact, ended over 0.1 eV lower for 8 of 129 structures and as much higher for 1 (by at most 1.2 eV, or 11% of that one's binding against free atoms). It found 6 forms that the first hadn't, and missed 3. With a denser mesh (and a metal one layer thicker) or a wider sheet, the binding per atom of 12 clusters of four against free atoms moved by at most 0.09 eV (2%). Heaped less flat moved by at most 0.11 eV (10% of its mean size), but for one case whose new search missed the lowest heap, by 2.0 eV."], "members": [{"member": "2 atoms", "note": "The lone adatom sits in the cell's one vacancy, so a binding against lone adatoms or smaller clusters sets one cluster on one vacancy against parts that each have their own. It's far weaker than the binding of an atom that arrives over the perfect sheet, and a negative value doesn't mean that the atoms repel. Its flat form's atoms differ in height by 1.3 Å, so that form isn't a level layer. Its own record lists doubts.", "r²SCAN+rVV10": -1.85, "PBEsol": -1.74, "rev-vdW-DF2": -1.78, "HSE06+D3(BJ)": -1.97}, {"member": "3 atoms", "note": "The lone adatom sits in the cell's one vacancy, so a binding against lone adatoms or smaller clusters sets one cluster on one vacancy against parts that each have their own. It's far weaker than the binding of an atom that arrives over the perfect sheet, and a negative value doesn't mean that the atoms repel. Its flat form's atoms differ in height by 1.3 Å, so that form isn't a level layer. Its own record lists doubts.", "r²SCAN+rVV10": -1.6, "PBEsol": -1.51, "rev-vdW-DF2": -1.56}, {"member": "4 atoms", "note": "The lone adatom sits in the cell's one vacancy, so a binding against lone adatoms or smaller clusters sets one cluster on one vacancy against parts that each have their own. It's far weaker than the binding of an atom that arrives over the perfect sheet, and a negative value doesn't mean that the atoms repel. Its flat form's atoms differ in height by 1.6 Å, so that form isn't a level layer. Its own record lists doubts.", "r²SCAN+rVV10": -1.36, "PBEsol": -1.25, "rev-vdW-DF2": -1.33}, {"member": "5 atoms", "note": "The lone adatom sits in the cell's one vacancy, so a binding against lone adatoms or smaller clusters sets one cluster on one vacancy against parts that each have their own. It's far weaker than the binding of an atom that arrives over the perfect sheet, and a negative value doesn't mean that the atoms repel. Its flat form's atoms differ in height by 1.7 Å, so that form isn't a level layer. Its own record lists doubts.", "r²SCAN+rVV10": -1.44, "PBEsol": -1.32, "rev-vdW-DF2": -1.31}, {"member": "6 atoms", "note": "The lone adatom sits in the cell's one vacancy, so a binding against lone adatoms or smaller clusters sets one cluster on one vacancy against parts that each have their own. It's far weaker than the binding of an atom that arrives over the perfect sheet, and a negative value doesn't mean that the atoms repel. Its flat form's atoms differ in height by 1.7 Å, so that form isn't a level layer. Its own record lists doubts.", "r²SCAN+rVV10": -0.53, "PBEsol": -0.86, "rev-vdW-DF2": -0.63}], "agreement": {"margin": 0.05, "all methods": {"on_each_member's_sign": {"agree": 5, "disagree": 0}, "on_each_pair's_order": {"agree": 9, "disagree": 0, "too_close_to_tell": 1}}, "PBEsol against r²SCAN+rVV10": {"on_each_member's_sign": {"agree": 5, "disagree": 0}, "on_each_pair's_order": {"agree": 10, "disagree": 0}, "mean_difference": 0.02, "mean_absolute_difference_as_percent_of_the_mean_size": 11.2, "mean_absolute_difference_in_changes_between_members_as_percent_of_their_mean_size": 31.9}, "rev-vdW-DF2 against r²SCAN+rVV10": {"on_each_member's_sign": {"agree": 5, "disagree": 0}, "on_each_pair's_order": {"agree": 9, "disagree": 0, "too_close_to_tell": 1}, "mean_difference": 0.034, "mean_absolute_difference_as_percent_of_the_mean_size": 5.5, "mean_absolute_difference_in_changes_between_members_as_percent_of_their_mean_size": 17.4}}}, {"quantity": "energy per atom over the bulk metal, in eV", "methods_and_checks": ["Slab DFT in our DFT code, on the lowest flat and heaped clusters that a search with learned potentials and DFT found. Each semilocal method relaxed those, and any hybrid's or VASP's values are single points. A positive binding is a gain. One that breaks or much stretches a bond of the slab counts as reacted, and is used only where no other was found, or where most clusters react. A cluster is heaped if an atom sits on top of others, or stands over 1.2 Å above one and clearly further from the slab, so an upright one counts. Any other is called flat, and can be tilted, puckered or even three-dimensional. Either may be a saddle. This method missed our own marks against measurements. In r²SCAN+rVV10, dimers' binding on metals had a median error of 47% (0.09 eV; always guessing the measured median gives 34%), too strong in 6 of 14, with the right sign in 10 of 11 changes over 0.1 eV. Lone atoms' binding, nearly all on metals, had a median error of 26% (0.53 eV; always guessing the measured median gives 15%), too strong in 21 of 26, with the right sign in 48 of 62 changes over 0.1 eV. Whether the flat cluster of six is the lower gave the observed wetting in 50 of 59 pairs, and wrongly said 'wets' in 9 and 'does not wet' in 0, while guessing that metals alone are wetted gets 50. No nitride, silica or passivated face was among these. The search can miss a form's lowest cluster, and the slab, its mesh or a sheet's cell can be too small. A search of twice the effort from another seed, on 25 random pairs whose surface mostly stays intact, ended over 0.1 eV lower for 8 of 129 structures and as much higher for 1 (by at most 1.2 eV, or 11% of that one's binding against free atoms). It found 6 forms that the first hadn't, and missed 3. With a denser mesh (and a metal one layer thicker) or a wider sheet, the binding per atom of 12 clusters of four against free atoms moved by at most 0.09 eV (2%). Heaped less flat moved by at most 0.11 eV (10% of its mean size), but for one case whose new search missed the lowest heap, by 2.0 eV."], "members": [{"member": "2 atoms", "note": "Its flat form's atoms differ in height by 1.3 Å, so that form isn't a level layer. Its own record lists doubts.", "r²SCAN+rVV10": 0.81, "PBEsol": 0.74, "rev-vdW-DF2": 0.72}, {"member": "3 atoms", "note": "Its flat form's atoms differ in height by 1.3 Å, so that form isn't a level layer. Its own record lists doubts.", "r²SCAN+rVV10": 1.03, "PBEsol": 0.95, "rev-vdW-DF2": 0.94}, {"member": "4 atoms", "note": "Its flat form's atoms differ in height by 1.6 Å, so that form isn't a level layer. Its own record lists doubts.", "r²SCAN+rVV10": 1.08, "PBEsol": 0.99, "rev-vdW-DF2": 0.99}, {"member": "5 atoms", "note": "Its flat form's atoms differ in height by 1.7 Å, so that form isn't a level layer. Its own record lists doubts.", "r²SCAN+rVV10": 1.13, "PBEsol": 1.03, "rev-vdW-DF2": 1.02}, {"member": "6 atoms", "note": "Its flat form's atoms differ in height by 1.7 Å, so that form isn't a level layer. Its own record lists doubts.", "r²SCAN+rVV10": 1.01, "PBEsol": 0.98, "rev-vdW-DF2": 0.93}], "agreement": {"margin": 0.04, "all methods": {"on_each_member's_sign": {"agree": 5, "disagree": 0}, "on_each_pair's_order": {"agree": 6, "disagree": 0, "too_close_to_tell": 4}}, "PBEsol against r²SCAN+rVV10": {"on_each_member's_sign": {"agree": 5, "disagree": 0}, "on_each_pair's_order": {"agree": 6, "disagree": 0, "too_close_to_tell": 4}, "mean_difference": -0.074, "mean_absolute_difference_as_percent_of_the_mean_size": 7.3, "mean_absolute_difference_in_changes_between_members_as_percent_of_their_mean_size": 22.5}, "rev-vdW-DF2 against r²SCAN+rVV10": {"on_each_member's_sign": {"agree": 5, "disagree": 0}, "on_each_pair's_order": {"agree": 8, "disagree": 0, "too_close_to_tell": 2}, "mean_difference": -0.092, "mean_absolute_difference_as_percent_of_the_mean_size": 9.1, "mean_absolute_difference_in_changes_between_members_as_percent_of_their_mean_size": 8.5}}}, {"quantity": "heaped less flat, for the whole cluster (positive if flat is lower), in eV", "methods_and_checks": ["Slab DFT in our DFT code, on the lowest flat and heaped clusters that a search with learned potentials and DFT found. Each semilocal method relaxed those, and any hybrid's or VASP's values are single points. A positive binding is a gain. One that breaks or much stretches a bond of the slab counts as reacted, and is used only where no other was found, or where most clusters react. A cluster is heaped if an atom sits on top of others, or stands over 1.2 Å above one and clearly further from the slab, so an upright one counts. Any other is called flat, and can be tilted, puckered or even three-dimensional. Either may be a saddle. This method missed our own marks against measurements. In r²SCAN+rVV10, dimers' binding on metals had a median error of 47% (0.09 eV; always guessing the measured median gives 34%), too strong in 6 of 14, with the right sign in 10 of 11 changes over 0.1 eV. Lone atoms' binding, nearly all on metals, had a median error of 26% (0.53 eV; always guessing the measured median gives 15%), too strong in 21 of 26, with the right sign in 48 of 62 changes over 0.1 eV. Whether the flat cluster of six is the lower gave the observed wetting in 50 of 59 pairs, and wrongly said 'wets' in 9 and 'does not wet' in 0, while guessing that metals alone are wetted gets 50. No nitride, silica or passivated face was among these. The search can miss a form's lowest cluster, and the slab, its mesh or a sheet's cell can be too small. A search of twice the effort from another seed, on 25 random pairs whose surface mostly stays intact, ended over 0.1 eV lower for 8 of 129 structures and as much higher for 1 (by at most 1.2 eV, or 11% of that one's binding against free atoms). It found 6 forms that the first hadn't, and missed 3. With a denser mesh (and a metal one layer thicker) or a wider sheet, the binding per atom of 12 clusters of four against free atoms moved by at most 0.09 eV (2%). Heaped less flat moved by at most 0.11 eV (10% of its mean size), but for one case whose new search missed the lowest heap, by 2.0 eV."], "members": [{"member": "4 atoms", "note": "Its flat form's atoms differ in height by 1.6 Å, so that form isn't a level layer. Its own record lists doubts.", "r²SCAN+rVV10": 0.61, "PBEsol": 0.54, "rev-vdW-DF2": 0.57, "HSE06+D3(BJ)": 1.07}, {"member": "5 atoms", "note": "Its flat form's atoms differ in height by 1.7 Å, so that form isn't a level layer. Its own record lists doubts.", "r²SCAN+rVV10": -0.01, "PBEsol": 0.22, "rev-vdW-DF2": -0.11}, {"member": "6 atoms", "note": "Its flat form's atoms differ in height by 1.7 Å, so that form isn't a level layer. Its own record lists doubts.", "r²SCAN+rVV10": -0.81, "PBEsol": -0.31, "rev-vdW-DF2": -0.81, "HSE06+D3(BJ)": -0.5}], "agreement": {"margin": 0.05, "all methods": {"on_each_member's_sign": {"agree": 2, "disagree": 1}, "on_each_pair's_order": {"agree": 3, "disagree": 0}}, "PBEsol against r²SCAN+rVV10": {"on_each_member's_sign": {"agree": 2, "disagree": 0, "too_close_to_tell": 1}, "on_each_pair's_order": {"agree": 3, "disagree": 0}, "mean_difference": 0.22, "mean_absolute_difference_as_percent_of_the_mean_size": 55.9, "mean_absolute_difference_in_changes_between_members_as_percent_of_their_mean_size": 40.1}, "rev-vdW-DF2 against r²SCAN+rVV10": {"on_each_member's_sign": {"agree": 2, "disagree": 0, "too_close_to_tell": 1}, "on_each_pair's_order": {"agree": 3, "disagree": 0}, "mean_difference": -0.0467, "mean_absolute_difference_as_percent_of_the_mean_size": 9.8, "mean_absolute_difference_in_changes_between_members_as_percent_of_their_mean_size": 7.0}, "HSE06+D3(BJ) against r²SCAN+rVV10": {"on_each_member's_sign": {"agree": 2, "disagree": 0}, "on_each_pair's_order": {"agree": 1, "disagree": 0}, "mean_difference": 0.385, "mean_absolute_difference_as_percent_of_the_mean_size": 54.2, "mean_absolute_difference_in_changes_between_members_as_percent_of_their_mean_size": 10.6}}}]}